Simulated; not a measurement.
{"material": "P6₃/mmc BN(0001) on R-3m NaHF₂(01-12)", "family": "junctions of semiconductors and insulators", "design": {"substrate": "NaHF2", "film": "BN", "fit": 1}, "method": "One abrupt interface between two stoichiometric slabs in vacuum, at 0 K, with the film strained to the substrate. Indices are on the axes of each space group's standard setting. Each crystal was relaxed beforehand in r²SCAN+rVV10 in VASP. The learned potential PET-MAD ranked its faces and endings, and with D3 chose the arrangement, and but for magnetic metals and some other magnets set the film's thinning and inner displacements and each slab's far face, which DFT holds as they are. r²SCAN+rVV10 in our DFT code (PAW, 480 eV, dipole correction) relaxed up to 6 Å on each side of the interface, and the same atoms of each slab alone, for up to three pairs of endings. The values are those of the pair with the highest work of separation less the cost of its two cuts, which is the potential's less what the bare slabs gain in DFT. Band edges are those of the unstrained bulk crystals in HSE06, plus any spin–orbit shift from r²SCAN in VASP, lined up by the atoms' potentials in each slab's middle, and followed to the interface along any field there.", "check_against_measurements": {"summary": "The valence offsets were compared with published measurements on 103 pairs, whatever face was measured, and the conduction offsets on 40, many of them derived from measured gaps. They were 0.91 and 0.93 eV off (root mean square). Half of the valence offsets were within 0.38 eV, but 19 missed by over 1 eV, and the worst by 3.9 eV. Sorted afterwards, those with a face that is said to be made neutral by a partly filled plane, or with a warning of a field, did no better than predicting no change, and those with a gap of over 6 eV were about 1.2 eV off. The work and the dipole are unchecked. About a fifth of the library was added after this comparison: most of its magnets, ordered alloys and semimetals, every crystal of over 24 atoms, and those with Pr, Nd or a noble gas.", "properties": {"valence offset": {"bar": "missed, with a mean error in a change of 0.92 eV, against a bar of 0.35 and 1.76 for predicting no change", "least_change_taken_as_resolved": "0.95 eV"}, "conduction offset": {"bar": "missed, with a mean error in a change of 0.70 eV, against a bar of 0.35 and 1.42 for predicting no change", "least_change_taken_as_resolved": "0.95 eV"}}}, "known_limit": "Our DFT code often warns that a k-mesh, which is shifted off Γ, lacks the crystal's symmetry. For 107 bulk crystals with that warning, the HSE06 gaps were within 0.1 eV of VASP's. Its effect on the slabs is untested.", "warnings": ["Nothing tests how far the two crystals would react in time, or whether this interface could be grown. Other faces, endings or oxygen contents can give very different values."], "substrate": {"formula": "NaHF2", "space_group": "R-3m", "lattice_lengths_A": [3.359, 3.359, 13.72], "face": "(01-12)", "cells_in_the_ending": 1, "outer_planes_before_relaxing": "F, NaH at 0.4 Å, F at 0.9 Å, F at 2.7 Å", "on_the_relaxed_bare_face": "each element's outermost atom lies at a depth of 0.0 Å for F, 0.4 Å for H and 0.5 Å for Na", "hse06_gap_eV": 9.41, "r2scan_rvv10_gap_without_spin_orbit_coupling_eV": 7.84, "spin_orbit_coupling_included": false, "bare_ionisation_energy_eV": 9.85, "bare_electron_affinity_eV": 0.44}, "film": {"formula": "BN", "space_group": "P6_3/mmc", "lattice_lengths_A": [2.502, 2.502, 6.471], "face": "(0001)", "cells_in_the_ending": 1, "outer_planes_before_relaxing": "BN, BN at 3.2 Å", "on_the_relaxed_bare_face": "each element's outermost atom lies at a depth of 0.0 Å for N and 0.0 Å for B", "note": "The lattice lengths are the unstrained crystal's, and the bare levels the strained film's.", "hse06_gap_eV": 5.52, "r2scan_rvv10_gap_without_spin_orbit_coupling_eV": 4.72, "spin_orbit_coupling_included": false, "bare_ionisation_energy_eV": 6.79, "bare_electron_affinity_eV": 1.27}, "fit": "12 cells of BN(0001) on 4 of NaHF₂(01-12), with [11-20] along [01-1-1], in 66.7 Å² and 256 atoms; the film is strained by +3.3% and −0.7% in the plane and +0.7% along its normal", "values": {"valence_offset_eV": 2.95, "conduction_offset_eV": -0.95, "work_of_separation_J_per_m2": 0.23, "shortest_distance_across_A": 2.86, "interface_dipole_eV": -0.11, "alignment": "straddling (type I), with the lower conduction edge in BN and the higher valence edge in BN"}, "standard_errors": {}, "definitions": {"valence_offset_eV": "The film's valence edge less the substrate's.", "conduction_offset_eV": "The film's conduction edge less the substrate's.", "work_of_separation_J_per_m2": "The energy to part the interface into two relaxed slabs, with the film still strained.", "shortest_distance_across_A": "The shortest distance between an atom of the substrate and one of the film.", "interface_dipole_eV": "How far joining raises the film's levels against the substrate's, from where a common vacuum level puts them."}, "search": ["the learned potential PET-MAD, with D3's dispersion, relaxed 32 placings, and has a work of separation of 0.21 J/m² for this one", "NaHF₂ ends, before relaxing and in one cell of its face, in F, NaH at 0.4 Å, F at 0.9 Å, F at 2.7 Å", "BN ends, before relaxing and in one cell of its face, in BN, BN at 3.2 Å"], "other_endings": [], "bonding": "shortest distance across 2.86 Å (B–F, the film's atom first); contacts within 1.17 times their covalent radii and 0.7 Å of both atoms' shortest: none", "structure": {"cell_A": [[0.0, 4.968, 0.0], [-13.436, 0.0, 0.0], [0.0, 0.0, 50.4]], "symbols": "F Na H F F Na H F F Na H F F Na H F F Na H F F Na H F F Na H F F Na H F F Na H F F Na H F F Na H F F Na H F F Na H F F Na H F F Na H F F Na H F F Na H F F Na H F F Na H F F Na H F F Na H F F Na H F F Na H F F Na H F F Na H F F Na H F F Na H F F Na H F B N B N B N B N B N B N B N B N B N B N B N B N B N B N B N B N B N B N B N B N B N B N B N B N B N B N B N B N B N B N B N B N B N B N B N B N B N B N B N B N B N B N B N B N B N B N B N B N B N B N B N B N B N B N B N B N B N B N B N B N B N B N B N B N B N B N B N B N B N B N B N B N", "substrate_atoms": 112, "positions_from_the_learned_potential_A": [[-8.4, 1.58, 6.94], [-6.72, 2.96, 7.38], [-8.4, 0.56, 7.29], [-8.4, 4.42, 7.71], [-6.72, 2.78, 9.62], [-8.4, 4.23, 10.02], [-6.72, 1.74, 10.06], [-6.72, 0.69, 10.49], [-8.4, 3.95, 12.3], [-6.72, 0.42, 12.74], [-8.4, 2.91, 12.74], [-8.4, 1.86, 13.19], [-6.72, 0.12, 14.98], [-8.4, 1.56, 15.42], [-6.72, 4.04, 15.42], [-10.08, 3.0, 15.86], [-8.4, 1.26, 17.66], [-6.72, 2.7, 18.1], [-8.4, 0.21, 18.1], [-8.4, 4.13, 18.54], [-6.71, 2.42, 20.37], [-8.4, 3.86, 20.81], [-6.71, 1.38, 20.79], [-10.07, 0.34, 21.23], [-8.4, 3.63, 23.13], [-10.07, 0.13, 23.45], [-8.39, 2.53, 23.52], [-8.38, 1.49, 23.88], [-5.04, 1.58, 6.94], [-3.36, 2.96, 7.38], [-5.04, 0.56, 7.29], [-5.04, 4.42, 7.71], [-3.36, 2.78, 9.62], [-5.04, 4.23, 10.02], [-3.36, 1.74, 10.06], [-3.36, 0.69, 10.49], [-5.04, 3.95, 12.3], [-3.36, 0.42, 12.74], [-5.04, 2.91, 12.74], [-5.04, 1.86, 13.19], [-3.36, 0.12, 14.98], [-5.04, 1.56, 15.42], [-3.36, 4.04, 15.42], [-6.72, 3.0, 15.86], [-5.04, 1.26, 17.66], [-3.36, 2.7, 18.1], [-5.04, 0.21, 18.1], [-5.04, 4.13, 18.54], [-3.35, 2.44, 20.37], [-5.03, 3.87, 20.81], [-3.35, 1.4, 20.78], [-6.72, 0.33, 21.22], [-5.01, 3.66, 23.14], [-6.71, 0.12, 23.44], [-5.04, 2.56, 23.53], [-5.06, 1.52, 23.87], [-1.68, 1.58, 6.94], [-0.0, 2.96, 7.38], [-1.68, 0.56, 7.29], [-1.68, 4.42, 7.71], [-0.0, 2.78, 9.62], [-1.68, 4.23, 10.02], [-0.0, 1.74, 10.06], [-0.0, 0.69, 10.49], [-1.68, 3.95, 12.3], [-0.0, 0.42, 12.74], [-1.68, 2.91, 12.74], [-1.68, 1.86, 13.19], [-0.0, 0.12, 14.98], [-1.68, 1.56, 15.42], [-0.0, 4.04, 15.42], [-3.36, 3.0, 15.86], [-1.68, 1.26, 17.66], [-0.0, 2.7, 18.1], [-1.68, 0.21, 18.1], [-1.68, 4.13, 18.54], [-13.43, 2.44, 20.37], [-1.68, 3.88, 20.82], [-13.43, 1.4, 20.79], [-3.36, 0.35, 21.22], [-1.67, 3.71, 23.16], [-3.35, 0.19, 23.44], [-1.67, 2.61, 23.55], [-1.67, 1.57, 23.91], [-11.76, 1.58, 6.94], [-10.08, 2.96, 7.38], [-11.76, 0.56, 7.29], [-11.76, 4.42, 7.71], [-10.08, 2.78, 9.62], [-11.76, 4.23, 10.02], [-10.08, 1.74, 10.06], [-10.08, 0.69, 10.49], [-11.76, 3.95, 12.3], [-10.08, 0.42, 12.74], [-11.76, 2.91, 12.74], [-11.76, 1.86, 13.19], [-10.08, 0.12, 14.98], [-11.76, 1.56, 15.42], [-10.08, 4.04, 15.42], [-13.44, 3.0, 15.86], [-11.76, 1.26, 17.66], [-10.08, 2.7, 18.1], [-11.76, 0.21, 18.1], [-11.76, 4.13, 18.54], [-10.08, 2.43, 20.37], [-11.75, 3.88, 20.81], [-10.07, 1.39, 20.79], [-13.43, 0.35, 21.22], [-11.77, 3.68, 23.15], [-13.43, 0.19, 23.45], [-11.75, 2.58, 23.53], [-11.73, 1.54, 23.88], [-11.18, 3.16, 43.46], [-10.43, 1.92, 43.46], [-10.46, 1.92, 40.1], [-11.22, 3.17, 40.1], [-11.21, 3.17, 36.72], [-10.45, 1.93, 36.72], [-10.45, 1.93, 33.46], [-11.21, 3.17, 33.46], [-11.2, 3.17, 30.08], [-10.44, 1.93, 30.08], [-10.46, 1.95, 26.72], [-11.21, 3.19, 26.71], [-13.42, 4.4, 43.46], [-12.66, 3.16, 43.46], [-12.7, 3.17, 40.1], [-0.02, 4.41, 40.1], [-0.01, 4.41, 36.72], [-12.69, 3.17, 36.72], [-12.69, 3.17, 33.46], [-0.01, 4.41, 33.46], [-13.44, 4.41, 30.08], [-12.68, 3.17, 30.08], [-12.69, 3.19, 26.69], [-0.01, 4.44, 26.65], [-11.18, 0.68, 43.46], [-10.43, 4.4, 43.46], [-10.46, 4.41, 40.1], [-11.22, 0.68, 40.1], [-11.21, 0.69, 36.72], [-10.45, 4.41, 36.72], [-10.45, 4.41, 33.46], [-11.21, 0.69, 33.46], [-11.2, 0.69, 30.08], [-10.44, 4.41, 30.08], [-10.46, 4.43, 26.72], [-11.21, 0.71, 26.73], [-13.42, 1.92, 43.46], [-12.66, 0.68, 43.46], [-12.7, 0.68, 40.1], [-0.02, 1.92, 40.1], [-0.01, 1.93, 36.72], [-12.69, 0.69, 36.72], [-12.69, 0.69, 33.46], [-0.01, 1.93, 33.46], [-13.44, 1.93, 30.08], [-12.68, 0.69, 30.08], [-12.69, 0.71, 26.7], [-0.02, 1.95, 26.7], [-2.22, 3.16, 43.46], [-1.47, 1.92, 43.46], [-1.5, 1.92, 40.1], [-2.26, 3.17, 40.1], [-2.25, 3.17, 36.72], [-1.49, 1.93, 36.72], [-1.5, 1.93, 33.46], [-2.25, 3.17, 33.46], [-2.24, 3.17, 30.08], [-1.48, 1.93, 30.08], [-1.5, 1.95, 26.7], [-2.25, 3.19, 26.7], [-4.46, 4.4, 43.46], [-3.71, 3.16, 43.46], [-3.74, 3.17, 40.1], [-4.5, 4.41, 40.1], [-4.49, 4.41, 36.72], [-3.73, 3.17, 36.72], [-3.74, 3.17, 33.46], [-4.49, 4.41, 33.46], [-4.48, 4.41, 30.08], [-3.72, 3.17, 30.08], [-3.74, 3.19, 26.72], [-4.49, 4.44, 26.69], [-2.22, 0.68, 43.46], [-1.47, 4.4, 43.46], [-1.5, 4.41, 40.1], [-2.26, 0.68, 40.1], [-2.25, 0.69, 36.72], [-1.49, 4.41, 36.72], [-1.5, 4.41, 33.46], [-2.25, 0.69, 33.46], [-2.24, 0.69, 30.08], [-1.48, 4.41, 30.08], [-1.5, 4.43, 26.69], [-2.26, 0.71, 26.72], [-4.46, 1.92, 43.46], [-3.71, 0.68, 43.46], [-3.74, 0.68, 40.1], [-4.5, 1.92, 40.1], [-4.49, 1.93, 36.72], [-3.73, 0.69, 36.72], [-3.74, 0.69, 33.46], [-4.49, 1.93, 33.46], [-4.48, 1.93, 30.08], [-3.72, 0.69, 30.08], [-3.74, 0.71, 26.72], [-4.49, 1.95, 26.74], [-6.7, 3.16, 43.46], [-5.95, 1.92, 43.46], [-5.98, 1.92, 40.1], [-6.74, 3.17, 40.1], [-6.73, 3.17, 36.72], [-5.97, 1.93, 36.72], [-5.98, 1.93, 33.46], [-6.73, 3.17, 33.46], [-6.72, 3.17, 30.08], [-5.96, 1.93, 30.08], [-5.97, 1.95, 26.7], [-6.73, 3.19, 26.68], [-8.94, 4.4, 43.46], [-8.19, 3.16, 43.46], [-8.22, 3.17, 40.1], [-8.98, 4.41, 40.1], [-8.97, 4.41, 36.72], [-8.21, 3.17, 36.72], [-8.21, 3.17, 33.46], [-8.97, 4.41, 33.46], [-8.96, 4.41, 30.08], [-8.2, 3.17, 30.08], [-8.22, 3.19, 26.7], [-8.97, 4.44, 26.68], [-6.7, 0.68, 43.46], [-5.95, 4.4, 43.46], [-5.98, 4.41, 40.1], [-6.74, 0.68, 40.1], [-6.73, 0.69, 36.72], [-5.97, 4.41, 36.72], [-5.98, 4.41, 33.46], [-6.73, 0.69, 33.46], [-6.72, 0.69, 30.08], [-5.96, 4.41, 30.08], [-5.98, 4.43, 26.69], [-6.73, 0.71, 26.68], [-8.94, 1.92, 43.46], [-8.19, 0.68, 43.46], [-8.22, 0.68, 40.1], [-8.98, 1.92, 40.1], [-8.97, 1.93, 36.72], [-8.21, 0.69, 36.72], [-8.21, 0.69, 33.46], [-8.97, 1.93, 33.46], [-8.96, 1.93, 30.08], [-8.2, 0.69, 30.08], [-8.22, 0.72, 26.7], [-8.97, 1.95, 26.74]], "relaxed_positions_A": [[-8.4, 1.58, 6.94], [-6.72, 2.96, 7.38], [-8.4, 0.56, 7.29], [-8.4, 4.42, 7.71], [-6.72, 2.78, 9.62], [-8.4, 4.23, 10.02], [-6.72, 1.74, 10.06], [-6.72, 0.69, 10.49], [-8.4, 3.95, 12.3], [-6.72, 0.42, 12.74], [-8.4, 2.91, 12.74], [-8.4, 1.86, 13.19], [-6.72, 0.12, 14.98], [-8.4, 1.56, 15.42], [-6.72, 4.04, 15.42], [-10.08, 3.0, 15.86], [-8.4, 1.26, 17.66], [-6.72, 2.7, 18.1], [-8.4, 0.21, 18.1], [-8.4, 4.13, 18.54], [-6.71, 2.42, 20.36], [-8.4, 3.85, 20.82], [-6.72, 1.37, 20.79], [-10.07, 0.33, 21.22], [-8.4, 3.64, 23.13], [-10.07, 0.12, 23.46], [-8.39, 2.52, 23.51], [-8.38, 1.48, 23.84], [-5.04, 1.58, 6.94], [-3.36, 2.96, 7.38], [-5.04, 0.56, 7.29], [-5.04, 4.42, 7.71], [-3.36, 2.78, 9.62], [-5.04, 4.23, 10.02], [-3.36, 1.74, 10.06], [-3.36, 0.69, 10.49], [-5.04, 3.95, 12.3], [-3.36, 0.42, 12.74], [-5.04, 2.91, 12.74], [-5.04, 1.86, 13.19], [-3.36, 0.12, 14.98], [-5.04, 1.56, 15.42], [-3.36, 4.04, 15.42], [-6.72, 3.0, 15.86], [-5.04, 1.26, 17.66], [-3.36, 2.7, 18.1], [-5.04, 0.21, 18.1], [-5.04, 4.13, 18.54], [-3.35, 2.43, 20.36], [-5.03, 3.86, 20.82], [-3.36, 1.39, 20.79], [-6.72, 0.32, 21.23], [-5.02, 3.65, 23.13], [-6.71, 0.09, 23.47], [-5.04, 2.53, 23.51], [-5.06, 1.49, 23.84], [-1.68, 1.58, 6.94], [-0.0, 2.96, 7.38], [-1.68, 0.56, 7.29], [-1.68, 4.42, 7.71], [-0.0, 2.78, 9.62], [-1.68, 4.23, 10.02], [-0.0, 1.74, 10.06], [-0.0, 0.69, 10.49], [-1.68, 3.95, 12.3], [0.0, 0.42, 12.74], [-1.68, 2.91, 12.74], [-1.68, 1.86, 13.19], [0.0, 0.12, 14.98], [-1.68, 1.56, 15.42], [0.0, 4.04, 15.42], [-3.36, 3.0, 15.86], [-1.68, 1.26, 17.66], [0.0, 2.7, 18.1], [-1.68, 0.21, 18.1], [-1.68, 4.13, 18.54], [-13.44, 2.43, 20.36], [-1.67, 3.87, 20.82], [-13.43, 1.39, 20.79], [-3.36, 0.34, 21.23], [-1.67, 3.69, 23.13], [-3.35, 0.14, 23.47], [-1.67, 2.57, 23.53], [-1.68, 1.54, 23.87], [-11.76, 1.58, 6.94], [-10.08, 2.96, 7.38], [-11.76, 0.56, 7.29], [-11.76, 4.42, 7.71], [-10.08, 2.78, 9.62], [-11.76, 4.23, 10.02], [-10.08, 1.74, 10.06], [-10.08, 0.69, 10.49], [-11.76, 3.95, 12.3], [-10.08, 0.42, 12.74], [-11.76, 2.91, 12.74], [-11.76, 1.86, 13.19], [-10.08, 0.12, 14.98], [-11.76, 1.56, 15.42], [-10.08, 4.04, 15.42], [-13.44, 3.0, 15.86], [-11.76, 1.26, 17.66], [-10.08, 2.7, 18.1], [-11.76, 0.21, 18.1], [-11.76, 4.13, 18.54], [-10.08, 2.43, 20.36], [-11.76, 3.87, 20.82], [-10.08, 1.38, 20.79], [-13.43, 0.34, 21.23], [-11.76, 3.68, 23.13], [-13.43, 0.15, 23.48], [-11.75, 2.56, 23.53], [-11.74, 1.53, 23.86], [-11.21, 3.17, 43.27], [-10.46, 1.93, 43.27], [-10.5, 1.93, 39.91], [-11.25, 3.18, 39.91], [-11.24, 3.18, 36.53], [-10.49, 1.94, 36.53], [-10.49, 1.94, 33.27], [-11.24, 3.18, 33.27], [-11.18, 3.18, 30.0], [-10.42, 1.94, 30.01], [-10.47, 1.96, 26.73], [-11.22, 3.2, 26.72], [-13.45, 4.41, 43.27], [-12.7, 3.17, 43.27], [-12.74, 3.18, 39.91], [-0.06, 4.42, 39.91], [-0.04, 4.42, 36.53], [-12.72, 3.18, 36.53], [-12.73, 3.18, 33.27], [-0.05, 4.42, 33.27], [-13.42, 4.42, 30.01], [-12.66, 3.18, 30.0], [-12.71, 3.19, 26.7], [-0.03, 4.44, 26.67], [-11.21, 0.68, 43.27], [-10.46, 4.41, 43.27], [-10.5, 4.42, 39.91], [-11.25, 0.69, 39.91], [-11.24, 0.7, 36.53], [-10.49, 4.42, 36.53], [-10.49, 4.42, 33.27], [-11.24, 0.7, 33.27], [-11.18, 0.7, 30.0], [-10.42, 4.42, 30.0], [-10.47, 4.44, 26.73], [-11.22, 0.71, 26.74], [-13.45, 1.93, 43.27], [-12.7, 0.68, 43.27], [-12.74, 0.69, 39.91], [-0.06, 1.93, 39.91], [-0.04, 1.94, 36.53], [-12.72, 0.7, 36.53], [-12.73, 0.7, 33.27], [-0.05, 1.94, 33.27], [-13.42, 1.94, 30.0], [-12.66, 0.7, 30.0], [-12.71, 0.72, 26.71], [-0.03, 1.96, 26.72], [-2.26, 3.17, 43.27], [-1.5, 1.93, 43.27], [-1.54, 1.93, 39.91], [-2.29, 3.18, 39.91], [-2.28, 3.18, 36.53], [-1.53, 1.94, 36.53], [-1.53, 1.94, 33.27], [-2.29, 3.18, 33.27], [-2.22, 3.18, 30.0], [-1.47, 1.94, 30.0], [-1.51, 1.95, 26.7], [-2.27, 3.19, 26.71], [-4.5, 4.41, 43.27], [-3.74, 3.17, 43.27], [-3.78, 3.18, 39.91], [-4.53, 4.42, 39.91], [-4.52, 4.42, 36.53], [-3.77, 3.18, 36.53], [-3.77, 3.18, 33.27], [-4.53, 4.42, 33.27], [-4.46, 4.42, 30.01], [-3.71, 3.18, 30.01], [-3.75, 3.19, 26.73], [-4.51, 4.44, 26.71], [-2.26, 0.68, 43.27], [-1.5, 4.41, 43.27], [-1.54, 4.42, 39.91], [-2.29, 0.69, 39.91], [-2.28, 0.7, 36.53], [-1.53, 4.42, 36.53], [-1.53, 4.42, 33.27], [-2.29, 0.7, 33.27], [-2.22, 0.7, 30.0], [-1.47, 4.42, 30.0], [-1.51, 4.43, 26.7], [-2.27, 0.71, 26.73], [-4.5, 1.93, 43.27], [-3.74, 0.68, 43.27], [-3.78, 0.69, 39.91], [-4.53, 1.93, 39.91], [-4.52, 1.94, 36.53], [-3.77, 0.7, 36.53], [-3.77, 0.7, 33.27], [-4.53, 1.94, 33.27], [-4.46, 1.94, 30.01], [-3.71, 0.7, 30.01], [-3.75, 0.71, 26.74], [-4.5, 1.95, 26.76], [-6.74, 3.17, 43.27], [-5.98, 1.93, 43.27], [-6.02, 1.93, 39.91], [-6.77, 3.18, 39.91], [-6.76, 3.18, 36.53], [-6.01, 1.94, 36.53], [-6.01, 1.94, 33.27], [-6.76, 3.18, 33.27], [-6.7, 3.18, 30.0], [-5.95, 1.94, 30.0], [-5.98, 1.95, 26.71], [-6.74, 3.19, 26.69], [-8.98, 4.41, 43.27], [-8.22, 3.17, 43.27], [-8.26, 3.18, 39.91], [-9.01, 4.42, 39.91], [-9.0, 4.42, 36.53], [-8.25, 3.18, 36.53], [-8.25, 3.18, 33.27], [-9.0, 4.42, 33.27], [-8.94, 4.42, 30.01], [-8.19, 3.18, 30.01], [-8.23, 3.19, 26.71], [-8.99, 4.44, 26.7], [-6.74, 0.68, 43.27], [-5.98, 4.41, 43.27], [-6.02, 4.42, 39.91], [-6.77, 0.69, 39.91], [-6.76, 0.7, 36.53], [-6.01, 4.42, 36.53], [-6.01, 4.42, 33.27], [-6.76, 0.7, 33.27], [-6.7, 0.7, 30.0], [-5.95, 4.42, 30.0], [-5.99, 4.44, 26.71], [-6.74, 0.71, 26.69], [-8.98, 1.93, 43.27], [-8.22, 0.68, 43.27], [-8.26, 0.69, 39.91], [-9.01, 1.93, 39.91], [-9.0, 1.94, 36.53], [-8.25, 0.7, 36.53], [-8.25, 0.7, 33.27], [-9.0, 1.94, 33.27], [-8.94, 1.94, 30.01], [-8.18, 0.7, 30.01], [-8.23, 0.72, 26.71], [-8.99, 1.96, 26.75]], "largest_force_eV_per_A": 0.097}, "run_times": ["structure search with the learned potential PET-MAD and D3 (256 atoms): 1,124 s on 16 vCPUs (AMD EPYC).", "r²SCAN+rVV10 potentials and edges of a bulk crystal in our DFT code, 2 runs (4 atoms): 3 to 4 s each on 16 vCPUs (AMD EPYC).", "HSE06 band edges of a bulk crystal in our DFT code, 2 runs (4 atoms): 4 to 9 s each on 16 vCPUs (AMD EPYC, Intel Xeon).", "r²SCAN+rVV10 relaxation of a slab in our DFT code, 3 runs (112 to 256 atoms): 77 to 1,121 s each on 16 vCPUs (Intel Xeon).", "r²SCAN+rVV10 single point of a slab in our DFT code, 3 runs (112 to 256 atoms): 39 to 159 s each on 16 vCPUs (Intel Xeon)."]}